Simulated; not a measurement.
{"property": "how strain changes a point defect's energies", "host": "zinc-blende GaAs", "formula": "GaAs", "defect": "an interstitial W", "symbol": "W_i", "method": "Plane-wave PAW DFT, in a supercell of 256 sites with one k-point away from Γ, Gaussian smearing of 0.01 eV and no symmetry, at 0 K and without vibrations, dispersion or spin–orbit coupling. Each charge starts from its own lowest site, structure and spin, which a search of many sites, rebonded shapes and random moves had found in r²SCAN and HSE06, without strain. HSE06 relaxed the atoms to 0.005 eV/Å without strain, and to 0.01 at each strain of the series. DD-r²SCAN and r²SCAN each moved the atoms again, without strain. Each method has its own lattice and elastic constants, and its cutoff's middle is 390 eV in HSE06, 450 eV in DD-r²SCAN and 450 eV in r²SCAN. DD-r²SCAN is a dielectric-dependent global hybrid on r²SCAN, whose 8.6% of exact exchange is the inverse of r²SCAN's optical permittivity. G₀W₀ gives only the slope of the host's gap, on r²SCAN's orbitals and lattice and among 6×6×6 k-points, and warned that its gap or screening isn't converged. Each relaxed cell was searched for lower electronic states, with an open shell's net spin held. A strained one starts from the unstrained structure and magnetic order, so another form may come lower under strain. Dipoles come from the stress less the perfect supercell's, averaged over the defect's own symmetry. Charged formation energies have Kumagai and Oba's correction, with r²SCAN's static permittivity and its slope in the strain. Their dipoles take the band edge's own slope, in place of the program's estimated offset.", "known_error": "Against measurements, and as a share of their mean size, HSE06 missed the volumes of 12 dopants in Si, Ge, GaAs and diamond by 20% on average, the pressure shifts of 16 levels in Si, Ge, GaAs and InP by 19%, and the traceless dipoles of 6 defects in Si and diamond by 26%, with every clear sign right. Most of those levels' shifts are largely the band's own. No other host was checked, and so no oxide or nitride.", "definitions": "Strain and stress are positive in tension. The conventional cell's a lies along x and its b in the plane of x and y, and tensors are listed as xx, yy, zz, yz, xz and xy. The elastic dipole is minus the formation energy's slope in the strain, with the atoms' chemical potentials fixed. The relaxation volume is that energy's slope in the pressure, where 1 Å³ is 6.24 meV/GPa. It's the crystal's change of volume at a fixed number of sites. An atom's listed neighbours are only its nearest, and may leave out bonds that are over about a tenth longer. A charged defect's values depend on where its electrons go, and have the Fermi level tied to the valence band's top unless they name the conduction band. Where a strain splits either edge, dipoles and slopes take its mean, while the series takes the highest valence state and the lowest conduction one. Under biaxial strain the crystal is a film on the named plane with a free face, and under uniaxial stress a bar along the named direction with free sides, both by linear elasticity. Slopes are for the printed orientation under each equivalent plane or direction. The series takes at each sign the one that lowers the energy most, as if the defect could turn. Each charge is oriented and turned by itself, so the difference of two charges' printed slopes needn't be a level's.", "notes": ["By the search it can also take the charge +3, at which it wasn't strained."], "host_crystal": {"space_group": "F-43m", "a_b_c_Å": {"HSE06": [5.684, 5.684, 5.684], "DD-r²SCAN": [5.658, 5.658, 5.658], "r²SCAN": [5.668, 5.668, 5.668]}, "volume_per_atom_Å3": {"HSE06": 22.95, "DD-r²SCAN": 22.64, "r²SCAN": 22.76}, "bulk_modulus_GPa": {"HSE06": 72, "DD-r²SCAN": 75, "r²SCAN": 72}, "elastic_constants_in_HSE06_GPa": {"C11": 117, "C12": 50, "C44": 60}, "band_gap_eV": {"HSE06": 1.28, "DD-r²SCAN": 1.4, "r²SCAN": 0.96}, "gap_under_pressure_meV_per_GPa": {"HSE06": 117.0, "DD-r²SCAN": 113.9, "r²SCAN": 110.7, "G₀W₀": 123.9}, "dipole_to_add_per_unit_charge_for_the_conduction_band_in_HSE06_eV": [8.4, 8.4, 8.4, 0.0, 0.0, 0.0]}, "states": [{"charge": 2, "net_spin_μB": 2, "structure_in_HSE06": {"point_group_within_0.04_Å": "3m", "in_words": "One W lies between the sites, with 4 Ga at 2.56 to 2.70 Å and 6 As at 2.79 to 2.86 Å. The largest moments, in μB, are 1.35 on W.", "nearest_atoms_Å": ["W 0.00 0.00 0.00", "Ga -1.48 -1.48 -1.48", "Ga 1.54 1.54 -1.58", "Ga 1.54 -1.58 1.54", "Ga -1.58 1.55 1.55", "As 2.79 0.02 0.02", "As 0.02 2.79 0.02", "As 0.02 0.02 2.79", "As -2.86 0.05 0.05", "As 0.05 0.05 -2.86", "As 0.05 -2.86 0.05"]}, "Bader_charges_and_volumes_in_HSE06": "W +0.63 e and 18.7 Å³; the perfect host's As -0.82 e and 29.4 Å³; the perfect host's Ga +0.82 e and 16.5 Å³", "elastic_dipole_eV": {"HSE06": [5.5, 5.5, 5.5, -0.5, -0.5, -0.5], "DD-r²SCAN": [6.1, 6.1, 6.1, -0.5, -0.5, -0.5], "r²SCAN": [6.1, 6.1, 6.1, -0.5, -0.5, -0.5]}, "relaxation_volume_Å3": {"HSE06": 12.2, "DD-r²SCAN": 12.9, "r²SCAN": 13.4}, "relaxation_volume_with_the_Fermi_level_at_the_conduction_band_Å3": {"HSE06": 49.7, "DD-r²SCAN": 49.4, "r²SCAN": 48.9}, "slopes_of_the_formation_energy": {"meV_per_%_of_biaxial_strain": {"(0 0 1), (0 1 0), (1 0 0)": {"HSE06": -63, "DD-r²SCAN": -69, "r²SCAN": -69}}, "meV_per_%_of_strain_under_uniaxial_stress": {"[1 1 0], [0 1 1], [1 0 1]": {"HSE06": -25, "DD-r²SCAN": -29, "r²SCAN": -29}, "[1 -1 0], [1 0 -1], [0 1 -1]": {"HSE06": -36, "DD-r²SCAN": -39, "r²SCAN": -39}}}}, {"charge": 1, "net_spin_μB": 1, "structure_in_HSE06": {"point_group_within_0.04_Å": "3m", "in_words": "One W lies between the sites, with 3 Ga at 2.58 Å, 1 Ga at 2.74 Å and 6 As at 2.79 to 2.90 Å. The largest moments, in μB, are 0.68 on W.", "nearest_atoms_Å": ["W 0.00 0.00 0.00", "Ga -1.44 -1.52 -1.52", "Ga 1.52 1.44 -1.52", "Ga 1.52 -1.52 1.44", "Ga -1.58 1.58 1.58", "As -2.79 0.05 0.05", "As -0.05 2.79 0.05", "As -0.04 0.04 2.78", "As 2.90 0.01 0.01", "As -0.01 0.01 -2.90", "As -0.01 -2.90 0.01"]}, "Bader_charges_and_volumes_in_HSE06": "W +0.46 e and 19.2 Å³", "elastic_dipole_eV": {"HSE06": [3.8, 3.8, 3.8, 0.9, -0.9, -0.9], "DD-r²SCAN": [4.5, 4.5, 4.5, 0.8, -0.8, -0.8], "r²SCAN": [4.5, 4.5, 4.5, 0.8, -0.8, -0.8]}, "relaxation_volume_Å3": {"HSE06": 8.4, "DD-r²SCAN": 9.6, "r²SCAN": 10.0}, "relaxation_volume_with_the_Fermi_level_at_the_conduction_band_Å3": {"HSE06": 27.2, "DD-r²SCAN": 27.8, "r²SCAN": 27.7}, "slopes_of_the_formation_energy": {"meV_per_%_of_biaxial_strain": {"(0 0 1), (0 1 0), (1 0 0)": {"HSE06": -44, "DD-r²SCAN": -51, "r²SCAN": -52}}, "meV_per_%_of_strain_under_uniaxial_stress": {"[1 1 0], [0 1 -1], [1 0 1]": {"HSE06": -13, "DD-r²SCAN": -17, "r²SCAN": -17}, "[1 -1 0], [1 0 -1], [0 1 1]": {"HSE06": -30, "DD-r²SCAN": -34, "r²SCAN": -34}}}}, {"charge": 0, "net_spin_μB": 0, "structure_in_HSE06": {"point_group_within_0.04_Å": "-43m", "in_words": "One W lies between the sites, with 4 Ga at 2.57 Å and 6 As at 2.86 Å.", "nearest_atoms_Å": ["W 0.00 0.00 0.00", "Ga -1.48 -1.48 -1.48", "Ga 1.48 1.48 -1.48", "Ga 1.49 -1.48 1.49", "Ga -1.48 1.48 1.49", "As 2.86 0.00 0.00", "As 0.00 2.86 0.00", "As -2.86 0.00 0.00", "As 0.00 0.00 -2.86", "As 0.00 0.00 2.86", "As 0.00 -2.86 0.00"]}, "Bader_charges_and_volumes_in_HSE06": "W +0.30 e and 19.7 Å³", "elastic_dipole_eV": {"HSE06": [2.8, 2.8, 2.8, 0.0, 0.0, 0.0], "DD-r²SCAN": [3.5, 3.5, 3.5, 0.0, 0.0, 0.0], "r²SCAN": [3.6, 3.6, 3.6, 0.0, 0.0, 0.0]}, "relaxation_volume_Å3": {"HSE06": 6.3, "DD-r²SCAN": 7.5, "r²SCAN": 7.9}, "slopes_of_the_formation_energy": {"meV_per_%_of_biaxial_strain": {"(0 0 1), (0 1 0), (1 0 0)": {"HSE06": -32, "DD-r²SCAN": -40, "r²SCAN": -41}}, "meV_per_%_of_strain_under_uniaxial_stress": {"[1 1 0], [1 -1 0], [1 0 -1], [0 1 1], [0 1 -1], [1 0 1]": {"HSE06": -16, "DD-r²SCAN": -20, "r²SCAN": -20}}}}], "levels": [{"transition": "(+2/+1)", "above_the_valence_band_eV": {"HSE06": 0.47, "DD-r²SCAN": 0.44, "r²SCAN": 0.25}, "growth_of_its_distance_from_the_valence_band_meV_per_GPa": {"HSE06": -24, "DD-r²SCAN": -21, "r²SCAN": -21}, "growth_of_its_distance_from_the_conduction_band_meV_per_GPa": {"HSE06": 141, "DD-r²SCAN": 135, "r²SCAN": 132}}, {"transition": "(+1/0)", "above_the_valence_band_eV": {"HSE06": 0.94, "DD-r²SCAN": 0.91, "r²SCAN": 0.69}, "growth_of_its_distance_from_the_valence_band_meV_per_GPa": {"HSE06": -14, "DD-r²SCAN": -13, "r²SCAN": -13}, "growth_of_its_distance_from_the_conduction_band_meV_per_GPa": {"HSE06": 131, "DD-r²SCAN": 127, "r²SCAN": 124}}], "agreement_of_the_methods": "Each of the defect's volumes and slopes has 3 methods. Of the 17 that aren't close to zero, they agree on every sign, and their range is a median 11% of the largest size. They agree on the order of the charges' volumes.", "series_in_HSE06": {"hydrostatic_pressure": {"volume_change_%": [-1.5, 0.0, 1.5], "pressure_GPa": [1.12, 0.0, -1.04], "band_gap_eV": [1.413, 1.285, 1.158], "charge_+2": {"change_in_formation_energy_meV": [83, 0, -77], "the_same_at_the_conduction_band_meV": [340, 0, -331], "mean_distance_from_W_to_its_4_nearest_Ga_Å": [2.656, 2.664, 2.672]}, "charge_+1": {"change_in_formation_energy_meV": [59, 0, -54], "the_same_at_the_conduction_band_meV": [187, 0, -180], "mean_distance_from_W_to_its_4_nearest_Ga_Å": [2.615, 2.622, 2.629]}, "charge_0": {"change_in_formation_energy_meV": [44, 0, -40], "mean_distance_from_W_to_its_4_nearest_Ga_Å": [2.565, 2.57, 2.576]}, "(+2/+1)_above_the_valence_band_eV": [0.446, 0.471, 0.495], "(+1/0)_above_the_valence_band_eV": [0.924, 0.938, 0.951]}, "biaxial_strain_on_(0 0 1)_unless_another_is_named": {"strain_%": [-2.0, -1.0, 0.0, 1.0, 2.0], "stress_GPa": [-2.67, -1.29, 0.0, 1.2, 2.32], "volume_change_per_unit_strain": 1.15, "band_gap_eV": [1.392, 1.342, 1.285, 1.114, 0.947], "rise_of_the_valence_top_beyond_its_mean_slope_meV": [82, 39, 0, 72, 141], "what_spin–orbit_coupling_would_add_to_that_rise_meV": [1, 1, 0, -29, -48], "charge_+2": {"change_in_formation_energy_meV": [261, 128, 0, 74, 130], "the_same_at_the_conduction_band_meV": [476, 243, 0, -267, -545], "mean_distance_from_W_to_its_4_nearest_Ga_Å": [2.652, 2.657, 2.664, 2.669, 2.673]}, "charge_+1": {"change_in_formation_energy_meV": [157, 80, 0, 27, 48], "the_same_at_the_conduction_band_meV": [264, 137, 0, -144, -290], "mean_distance_from_W_to_its_4_nearest_Ga_Å": [2.608, 2.616, 2.622, 2.627, 2.63]}, "charge_0": {"change_in_formation_energy_meV": [75, 35, 0, -30, -56], "mean_distance_from_W_to_its_4_nearest_Ga_Å": [2.562, 2.566, 2.57, 2.575, 2.579]}, "(+2/+1)_above_the_valence_band_eV": [0.366, 0.423, 0.471, 0.424, 0.389], "(+1/0)_above_the_valence_band_eV": [0.856, 0.893, 0.938, 0.881, 0.835]}, "uniaxial_stress_along_[1 1 0]_unless_another_is_named": {"strain_%": [-1.0, 0.0, 1.0], "stress_GPa": [-1.25, 0.0, 1.19], "volume_change_per_unit_strain": 0.56, "band_gap_eV": [1.27, 1.285, 1.2], "rise_of_the_valence_top_beyond_its_mean_slope_meV": [59, 0, 34], "what_spin–orbit_coupling_would_add_to_that_rise_meV": [-24, 0, -7], "charge_+2": {"direction": ["[1 1 0]", null, "[1 -1 0]"], "change_in_formation_energy_meV": [138, 0, 30], "the_same_at_the_conduction_band_meV": [109, 0, -139], "mean_distance_from_W_to_its_4_nearest_Ga_Å": [2.662, 2.664, 2.669]}, "charge_+1": {"direction": ["[1 1 0]", null, "[1 -1 0]"], "change_in_formation_energy_meV": [70, 0, 1], "the_same_at_the_conduction_band_meV": [56, 0, -84], "mean_distance_from_W_to_its_4_nearest_Ga_Å": [2.621, 2.622, 2.627]}, "charge_0": {"change_in_formation_energy_meV": [13, 0, -18], "mean_distance_from_W_to_its_4_nearest_Ga_Å": [2.569, 2.57, 2.573]}, "(+2/+1)_above_the_valence_band_eV": [0.403, 0.471, 0.442], "(+1/0)_above_the_valence_band_eV": [0.881, 0.938, 0.919]}}, "run_times": ["HSE06 relaxation and search for lower states of the perfect supercell, in the DFT code (256 atoms): 90 s on one H200.", "HSE06 relaxation and search for lower states, in the DFT code, 3 runs (257 atoms): 117 to 170 s each on one H100.", "HSE06 relaxations and searches for lower states under strain of the perfect supercell, in the DFT code, 4 runs (256 atoms): 169 to 311 s each on one H200.", "HSE06 relaxations and searches for lower states under strain, in the DFT code, 3 runs (257 atoms): 832 to 1,379 s each on one H100.", "DD-r²SCAN relaxation and search for lower states of the perfect supercell, in the DFT code (256 atoms): 122 s on one H200.", "DD-r²SCAN relaxation and search for lower states, in the DFT code, 3 runs (257 atoms): 138 to 189 s each on one H100.", "r²SCAN relaxation and search for lower states of the perfect supercell, in the DFT code (256 atoms): 281 s on 32 vCPUs (AMD EPYC).", "r²SCAN relaxation and search for lower states, in the DFT code, 3 runs (257 atoms): 1,037 to 1,998 s each on 32 vCPUs (AMD EPYC, Intel Xeon)."]}